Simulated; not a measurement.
{"material": "R-3m Sb₂Te₃(0001) on C2/c Ta₂O₅(100)", "family": "junctions of semiconductors and insulators", "design": {"substrate": "Ta2O5", "film": "Sb2Te3", "fit": 1}, "method": "One abrupt interface between two stoichiometric slabs in vacuum, at 0 K, with the film strained to the substrate. Indices are on the axes of each space group's standard setting. Each crystal was relaxed beforehand in r²SCAN+rVV10 in VASP. The learned potential PET-MAD ranked its faces and endings, and with D3 chose the arrangement, and but for magnetic metals and some other magnets set the film's thinning and inner displacements and each slab's far face, which DFT holds as they are. r²SCAN+rVV10 in our DFT code (PAW, 480 eV, dipole correction) relaxed up to 6 Å on each side of the interface, and the same atoms of each slab alone, for up to three pairs of endings. The values are those of the pair with the highest work of separation less the cost of its two cuts, which is the potential's less what the bare slabs gain in DFT. Band edges are those of the unstrained bulk crystals in HSE06, plus any spin–orbit shift, lined up by the atoms' potentials in each slab's middle, and followed to the interface along any field there. The spin–orbit shifts of Sb₂Te₃ are HSE06's own, on that build. They're how far the whole zone's edges move, against the mean potential, when the coupling is turned on. The spin–orbit shifts of Ta₂O₅ are from r²SCAN in VASP.", "check_against_measurements": {"summary": "The valence offsets were compared with published measurements on 103 pairs, whatever face was measured, and the conduction offsets on 40, many of them derived from measured gaps. They were 0.91 and 0.93 eV off (root mean square). Half of the valence offsets were within 0.38 eV, but 19 missed by over 1 eV, and the worst by 3.9 eV. Sorted afterwards, those with a face that is said to be made neutral by a partly filled plane, or with a warning of a field, did no better than predicting no change, and those with a gap of over 6 eV were about 1.2 eV off. The work and the dipole are unchecked. About a fifth of the library was added after this comparison: most of its magnets, ordered alloys and semimetals, every crystal of over 24 atoms, and those with Pr, Nd or a noble gas.", "properties": {"valence offset": {"bar": "missed, with a mean error in a change of 0.92 eV, against a bar of 0.35 and 1.76 for predicting no change", "least_change_taken_as_resolved": "0.95 eV"}, "conduction offset": {"bar": "missed, with a mean error in a change of 0.70 eV, against a bar of 0.35 and 1.42 for predicting no change", "least_change_taken_as_resolved": "0.95 eV"}}}, "known_limit": "Our DFT code often warns that a k-mesh, which is shifted off Γ, lacks the crystal's symmetry. For 107 bulk crystals with that warning, the HSE06 gaps were within 0.1 eV of VASP's. Its effect on the slabs is untested.", "warnings": ["This is the B form of Ta₂O₅, which is made under pressure, and not the form of usual films.", "Nothing tests how far the two crystals would react in time, or whether this interface could be grown. Other faces, endings or oxygen contents can give very different values."], "caution": "Some of these results are doubtful; see the notes after them.", "substrate": {"formula": "Ta2O5", "space_group": "C2/c", "lattice_lengths_A": [12.798, 4.838, 5.511], "face": "(100)", "cells_in_the_ending": 1, "outer_planes_before_relaxing": "O₂, Ta₂ at 0.8 Å, O₂ at 1.2 Å, O₂ at 2.5 Å", "on_the_relaxed_bare_face": "each element's outermost atom lies at a depth of 0.0 Å for O and 0.8 Å for Ta", "hse06_gap_eV": 4.66, "r2scan_rvv10_gap_without_spin_orbit_coupling_eV": 3.68, "spin_orbit_coupling_included": true, "bare_ionisation_energy_eV": 8.86, "bare_electron_affinity_eV": 4.19}, "film": {"formula": "Sb2Te3", "space_group": "R-3m", "lattice_lengths_A": [4.282, 4.282, 31.137], "face": "(0001)", "cells_in_the_ending": 1, "outer_planes_before_relaxing": "Te, Sb at 1.7 Å", "on_the_relaxed_bare_face": "each element's outermost atom lies at a depth of 0.0 Å for Te and 1.7 Å for Sb", "note": "The lattice lengths are the unstrained crystal's, and the bare levels the strained film's.", "hse06_gap_eV": null, "r2scan_rvv10_gap_without_spin_orbit_coupling_eV": 0.32, "spin_orbit_coupling_included": true, "bare_ionisation_energy_eV": null, "bare_electron_affinity_eV": null}, "fit": "7 cells of Sb₂Te₃(0001) on 4 of Ta₂O₅(100), with [5-4-10] along [001], in 106.6 Å² and 273 atoms; the film is strained by −1.4% and −2.7% in the plane and +2.1% along its normal", "values": {"valence_offset_eV": null, "conduction_offset_eV": null, "work_of_separation_J_per_m2": 0.29, "shortest_distance_across_A": 3.11, "interface_dipole_eV": -0.04, "alignment": null}, "standard_errors": {}, "definitions": {"valence_offset_eV": "The film's valence edge less the substrate's.", "conduction_offset_eV": "The film's conduction edge less the substrate's.", "work_of_separation_J_per_m2": "The energy to part the interface into two relaxed slabs, with the film still strained.", "shortest_distance_across_A": "The shortest distance between an atom of the substrate and one of the film.", "interface_dipole_eV": "How far joining raises the film's levels against the substrate's, from where a common vacuum level puts them."}, "search": ["the learned potential PET-MAD, with D3's dispersion, relaxed 32 placings, and has a work of separation of 0.34 J/m² for this one", "Ta₂O₅ ends, before relaxing and in one cell of its face, in O₂, Ta₂ at 0.8 Å, O₂ at 1.2 Å, O₂ at 2.5 Å", "Sb₂Te₃ ends, before relaxing and in one cell of its face, in Te, Sb at 1.7 Å"], "other_endings": [], "bonding": "shortest distance across 3.11 Å (Te–O, the film's atom first); contacts within 1.17 times their covalent radii and 0.7 Å of both atoms' shortest: none", "structure": {"cell_A": [[0.0, 11.022, 0.0], [-9.676, -5.511, 0.0], [0.0, 0.0, 64.0]], "symbols": "O O Ta Ta O O O O O O Ta Ta O O O O Ta Ta O O O O O O Ta Ta O O O O Ta Ta O O O O O O Ta Ta O O O O Ta Ta O O O O O O Ta Ta O O O O Ta Ta O O O O O O Ta Ta O O O O Ta Ta O O O O O O Ta Ta O O O O Ta Ta O O O O O O Ta Ta O O O O Ta Ta O O O O O O Ta Ta O O O O Ta Ta O O O O O O Ta Ta O O O O Ta Ta O O O O O O Ta Ta O O O O Ta Ta O O O O O O Ta Ta O O O O Ta Ta O O O O O O Ta Ta O O Te Sb Te Sb Te Te Sb Te Sb Te Te Sb Te Sb Te Te Sb Te Sb Te Te Sb Te Sb Te Te Sb Te Sb Te Te Sb Te Sb Te Te Sb Te Sb Te Te Sb Te Sb Te Te Sb Te Sb Te Te Sb Te Sb Te Te Sb Te Sb Te Te Sb Te Sb Te Te Sb Te Sb Te Te Sb Te Sb Te Te Sb Te Sb Te Te Sb Te Sb Te Te Sb Te Sb Te Te Sb Te Sb Te Te Sb Te Sb Te Te Sb Te Sb Te", "substrate_atoms": 168, "positions_from_the_learned_potential_A": [[-4.7, 5.14, 7.4], [-0.15, 2.39, 7.4], [-3.76, 3.65, 8.21], [-1.08, 0.89, 8.21], [-2.57, 2.12, 8.21], [-2.28, 4.88, 8.21], [-0.5, 0.99, 10.0], [-4.35, 3.74, 10.01], [-2.14, 2.86, 11.34], [-2.7, 0.11, 11.34], [-1.19, 1.34, 11.74], [-3.64, 4.09, 11.74], [-0.35, 5.05, 12.55], [-4.49, 2.29, 12.55], [-2.07, 1.22, 13.66], [-2.77, 3.98, 13.66], [-1.23, 4.94, 14.47], [-3.61, 2.19, 14.47], [-0.27, 3.41, 14.86], [-4.56, 0.66, 14.86], [-2.88, 2.55, 16.2], [-1.96, 5.3, 16.2], [-4.56, 4.44, 17.55], [-0.27, 1.68, 17.55], [-3.61, 2.91, 17.93], [-1.23, 0.15, 17.93], [-2.77, 1.12, 18.75], [-2.07, 3.88, 18.75], [-4.49, 2.8, 19.87], [-0.35, 0.04, 19.86], [-3.64, 0.99, 20.66], [-1.2, 3.75, 20.65], [-2.7, 4.98, 21.07], [-2.14, 2.23, 21.07], [-0.49, 4.12, 22.4], [-4.33, 1.36, 22.42], [-2.28, 0.22, 24.26], [-2.57, 3.0, 24.18], [-1.07, 4.22, 24.18], [-3.75, 1.47, 24.21], [-0.15, 2.69, 24.99], [-4.65, 5.44, 24.99], [-4.7, -0.37, 7.4], [-0.15, 7.9, 7.4], [-3.76, -1.86, 8.21], [-1.08, 6.4, 8.21], [-2.57, 7.63, 8.21], [-2.28, -0.63, 8.21], [-0.5, 6.5, 10.0], [-4.35, -1.77, 10.01], [-2.14, 8.37, 11.34], [-2.7, 5.62, 11.34], [-1.19, 6.85, 11.74], [-3.64, -1.42, 11.74], [-0.35, 10.56, 12.55], [-4.49, 7.8, 12.55], [-2.07, 6.73, 13.66], [-2.77, -1.53, 13.66], [-1.23, -0.57, 14.47], [-3.61, 7.7, 14.47], [-0.27, 8.93, 14.86], [-4.56, 6.17, 14.86], [-2.88, 8.06, 16.2], [-1.96, -0.21, 16.2], [-4.56, -1.07, 17.55], [-0.27, 7.19, 17.55], [-3.61, 8.42, 17.93], [-1.23, 5.66, 17.93], [-2.77, 6.63, 18.75], [-2.07, 9.39, 18.75], [-4.49, 8.31, 19.86], [-0.35, 5.56, 19.87], [-3.64, 6.5, 20.65], [-1.2, 9.25, 20.65], [-2.7, -0.53, 21.07], [-2.14, 7.73, 21.07], [-0.51, 9.63, 22.4], [-4.36, 6.88, 22.39], [-2.26, 5.75, 24.15], [-2.57, 8.49, 24.17], [-1.08, 9.72, 24.18], [-3.76, 6.97, 24.16], [-0.16, 8.23, 25.03], [-4.71, -0.04, 25.02], [-9.54, -0.37, 7.4], [-4.99, 7.9, 7.4], [-8.6, -1.86, 8.21], [-5.92, 6.4, 8.21], [-7.41, -3.39, 8.21], [-7.12, -0.63, 8.21], [-5.33, 6.5, 10.0], [-9.18, -1.77, 10.01], [-6.98, -2.65, 11.34], [-7.54, 5.62, 11.34], [-6.03, 6.85, 11.74], [-8.48, -1.42, 11.74], [-5.19, -0.46, 12.55], [-9.33, -3.22, 12.55], [-6.91, 6.73, 13.66], [-7.6, -1.53, 13.66], [-6.07, -0.57, 14.47], [-8.44, -3.32, 14.47], [-5.11, -2.1, 14.86], [-9.4, -4.85, 14.86], [-7.72, -2.96, 16.2], [-6.8, -0.21, 16.2], [-9.4, -1.07, 17.55], [-5.11, 7.19, 17.55], [-8.44, -2.6, 17.93], [-6.07, 5.66, 17.93], [-7.6, 6.63, 18.75], [-6.91, -1.64, 18.75], [-9.33, -2.71, 19.86], [-5.19, 5.56, 19.86], [-8.47, -4.52, 20.65], [-6.04, -1.76, 20.65], [-7.54, -0.53, 21.07], [-6.97, -3.29, 21.07], [-5.33, -1.38, 22.4], [-9.19, -4.14, 22.38], [-7.08, 5.76, 24.18], [-7.4, -2.51, 24.18], [-5.92, -1.29, 24.18], [-8.59, -4.04, 24.16], [-4.99, -2.81, 25.0], [-9.53, -0.05, 25.03], [-9.54, 5.14, 7.4], [-4.99, 2.39, 7.4], [-8.6, 3.65, 8.21], [-5.92, 0.89, 8.21], [-7.41, 2.12, 8.21], [-7.12, 4.88, 8.21], [-5.33, 0.99, 10.0], [-9.18, 3.74, 10.01], [-6.98, 2.86, 11.34], [-7.54, 0.11, 11.34], [-6.03, 1.34, 11.74], [-8.48, 4.09, 11.74], [-5.19, 5.05, 12.55], [-9.33, 2.29, 12.55], [-6.91, 1.22, 13.66], [-7.6, 3.98, 13.66], [-6.07, 4.94, 14.47], [-8.44, 2.19, 14.47], [-5.11, 3.41, 14.86], [-9.4, 0.66, 14.86], [-7.72, 2.55, 16.2], [-6.8, 5.3, 16.2], [-9.4, 4.44, 17.55], [-5.11, 1.68, 17.55], [-8.44, 2.91, 17.93], [-6.07, 0.15, 17.93], [-7.6, 1.12, 18.75], [-6.91, 3.88, 18.75], [-9.33, 2.8, 19.87], [-5.19, 0.05, 19.87], [-8.48, 0.99, 20.67], [-6.04, 3.74, 20.65], [-7.54, 4.98, 21.07], [-6.97, 2.22, 21.07], [-5.33, 4.11, 22.4], [-9.18, 1.36, 22.42], [-7.12, 0.23, 24.18], [-7.41, 2.99, 24.18], [-5.92, 4.22, 24.17], [-8.6, 1.46, 24.2], [-4.99, 2.71, 25.02], [-9.49, 5.46, 24.95], [-1.96, 8.91, 56.6], [-2.42, 0.25, 54.87], [-0.13, 10.5, 52.86], [-0.6, 1.85, 50.85], [-2.44, 0.29, 49.11], [-0.13, 10.5, 46.02], [-1.97, 8.93, 44.28], [-2.44, 0.27, 42.26], [-0.14, 10.51, 40.25], [-0.6, 1.86, 38.51], [-2.43, 0.26, 35.42], [-0.13, 10.5, 33.68], [-1.98, 8.94, 31.68], [-2.45, 0.3, 29.69], [-0.16, 10.54, 28.0], [-4.72, 1.04, 56.6], [-5.19, 3.4, 54.87], [-2.89, 2.63, 52.86], [-3.36, 5.0, 50.85], [-5.21, 3.43, 49.11], [-2.89, 2.62, 46.02], [-4.74, 1.06, 44.28], [-5.2, 3.42, 42.26], [-2.9, 2.64, 40.25], [-3.37, 5.01, 38.51], [-5.2, 3.41, 35.42], [-2.9, 2.63, 33.68], [-4.75, 1.08, 31.71], [-5.22, 3.45, 29.61], [-2.91, 2.66, 27.92], [-0.57, 1.82, 56.6], [-1.04, 4.19, 54.87], [-8.42, -2.1, 52.86], [-8.89, 0.28, 50.85], [-1.06, 4.22, 49.11], [-8.42, -2.1, 46.02], [-0.59, 1.84, 44.28], [-1.06, 4.21, 42.26], [-8.43, -2.08, 40.25], [-8.89, 0.29, 38.51], [-1.05, 4.2, 35.42], [-8.42, -2.09, 33.68], [-0.61, 1.87, 31.71], [-1.06, 4.24, 29.63], [-8.41, -2.04, 27.92], [-7.49, 4.18, 56.6], [-7.95, -4.47, 54.87], [-5.66, 5.78, 52.86], [-6.13, -2.87, 50.85], [-7.97, -4.44, 49.11], [-5.66, 5.77, 46.02], [-7.5, 4.2, 44.28], [-7.97, -4.45, 42.26], [-5.66, 5.79, 40.25], [-6.13, -2.86, 38.51], [-7.96, -4.46, 35.42], [-5.66, 5.78, 33.68], [-7.52, 4.22, 31.67], [-7.96, -4.4, 29.68], [-5.72, 5.85, 27.95], [-3.34, 4.97, 56.6], [-3.8, 7.34, 54.87], [-1.51, 6.56, 52.86], [-1.98, 8.94, 50.85], [-3.83, 7.37, 49.11], [-1.51, 6.56, 46.02], [-3.36, 4.99, 44.28], [-3.82, 7.36, 42.26], [-1.52, 6.58, 40.25], [-1.98, 8.94, 38.51], [-3.81, 7.35, 35.42], [-1.51, 6.57, 33.68], [-3.37, 4.99, 31.68], [-3.8, 7.38, 29.66], [-1.55, 6.61, 27.9], [-8.87, 0.25, 56.6], [-9.33, 2.62, 54.87], [-7.04, 1.84, 52.86], [-7.51, 4.21, 50.85], [-9.36, 2.65, 49.11], [-7.04, 1.84, 46.02], [-8.89, 0.27, 44.28], [-9.35, 2.64, 42.26], [-7.05, 1.85, 40.25], [-7.51, 4.22, 38.51], [-9.34, 2.62, 35.42], [-7.04, 1.84, 33.68], [-8.89, 0.27, 31.68], [-9.34, 2.64, 29.63], [-7.07, 1.86, 27.88], [-6.1, -2.9, 56.6], [-6.57, -0.53, 54.87], [-4.27, -1.31, 52.86], [-4.74, 1.06, 50.85], [-6.59, -0.5, 49.11], [-4.28, -1.31, 46.02], [-6.12, -2.88, 44.28], [-6.58, -0.51, 42.26], [-4.28, -1.3, 40.25], [-4.75, 1.07, 38.51], [-6.58, -0.52, 35.42], [-4.28, -1.31, 33.68], [-6.13, -2.86, 31.69], [-6.58, -0.49, 29.63], [-4.24, -1.29, 27.96]], "relaxed_positions_A": [[-4.7, 5.14, 7.4], [-0.15, 2.39, 7.4], [-3.76, 3.65, 8.21], [-1.08, 0.89, 8.21], [-2.57, 2.12, 8.21], [-2.28, 4.88, 8.21], [-0.5, 0.99, 10.0], [-4.35, 3.74, 10.01], [-2.14, 2.86, 11.34], [-2.7, 0.11, 11.34], [-1.19, 1.34, 11.74], [-3.64, 4.09, 11.74], [-0.35, 5.05, 12.55], [-4.49, 2.29, 12.55], [-2.07, 1.22, 13.66], [-2.77, 3.98, 13.66], [-1.23, 4.94, 14.47], [-3.61, 2.19, 14.47], [-0.27, 3.41, 14.86], [-4.56, 0.66, 14.86], [-2.88, 2.55, 16.2], [-1.96, 5.3, 16.2], [-4.56, 4.44, 17.55], [-0.27, 1.68, 17.55], [-3.61, 2.91, 17.93], [-1.23, 0.15, 17.93], [-2.77, 1.12, 18.75], [-2.07, 3.88, 18.75], [-4.49, 2.81, 19.86], [-0.35, 0.05, 19.86], [-3.65, 1.02, 20.68], [-1.19, 3.77, 20.67], [-2.7, 5.0, 21.06], [-2.13, 2.24, 21.06], [-0.46, 4.13, 22.39], [-4.31, 1.36, 22.43], [-2.25, 0.25, 24.26], [-2.57, 3.02, 24.13], [-1.06, 4.24, 24.18], [-3.73, 1.49, 24.23], [-0.16, 2.69, 24.97], [-4.6, 5.44, 24.97], [-4.7, -0.37, 7.4], [-0.15, 7.9, 7.4], [-3.76, -1.86, 8.21], [-1.08, 6.4, 8.21], [-2.57, 7.63, 8.21], [-2.28, -0.63, 8.21], [-0.5, 6.5, 10.0], [-4.35, -1.77, 10.01], [-2.14, 8.37, 11.34], [-2.7, 5.62, 11.34], [-1.19, 6.85, 11.74], [-3.64, -1.42, 11.74], [-0.35, 10.56, 12.55], [-4.49, 7.8, 12.55], [-2.07, 6.73, 13.66], [-2.77, -1.53, 13.66], [-1.23, -0.57, 14.47], [-3.61, 7.7, 14.47], [-0.27, 8.93, 14.86], [-4.56, 6.17, 14.86], [-2.88, 8.06, 16.2], [-1.96, -0.21, 16.2], [-4.56, -1.07, 17.55], [-0.27, 7.19, 17.55], [-3.61, 8.42, 17.93], [-1.23, 5.66, 17.93], [-2.77, 6.63, 18.75], [-2.07, 9.39, 18.75], [-4.49, 8.32, 19.86], [-0.35, 5.57, 19.86], [-3.64, 6.52, 20.67], [-1.19, 9.28, 20.67], [-2.7, -0.51, 21.06], [-2.14, 7.75, 21.06], [-0.5, 9.64, 22.41], [-4.36, 6.88, 22.39], [-2.23, 5.77, 24.08], [-2.56, 8.51, 24.14], [-1.07, 9.74, 24.21], [-3.74, 6.98, 24.17], [-0.16, 8.23, 25.02], [-4.68, -0.04, 25.0], [-9.54, -0.37, 7.4], [-4.99, 7.9, 7.4], [-8.6, -1.86, 8.21], [-5.92, 6.4, 8.21], [-7.41, -3.39, 8.21], [-7.12, -0.63, 8.21], [-5.33, 6.5, 10.0], [-9.18, -1.77, 10.01], [-6.98, -2.65, 11.34], [-7.54, 5.62, 11.34], [-6.03, 6.85, 11.74], [-8.48, -1.42, 11.74], [-5.19, -0.46, 12.55], [-9.33, -3.22, 12.55], [-6.91, 6.73, 13.66], [-7.6, -1.53, 13.66], [-6.07, -0.57, 14.47], [-8.44, -3.32, 14.47], [-5.11, -2.1, 14.86], [-9.4, -4.85, 14.86], [-7.72, -2.96, 16.2], [-6.8, -0.21, 16.2], [-9.4, -1.07, 17.55], [-5.11, 7.19, 17.55], [-8.44, -2.6, 17.93], [-6.07, 5.66, 17.93], [-7.6, 6.63, 18.75], [-6.91, -1.64, 18.75], [-9.32, -2.7, 19.85], [-5.19, 5.56, 19.86], [-8.48, -4.5, 20.66], [-6.03, -1.74, 20.67], [-7.53, -0.51, 21.06], [-6.97, -3.27, 21.06], [-5.31, -1.38, 22.4], [-9.18, -4.14, 22.39], [-7.05, 5.79, 24.15], [-7.4, -2.49, 24.14], [-5.9, -1.28, 24.18], [-8.57, -4.02, 24.17], [-5.0, -2.82, 24.98], [-9.51, -0.06, 25.02], [-9.54, 5.14, 7.4], [-4.99, 2.39, 7.4], [-8.6, 3.65, 8.21], [-5.92, 0.89, 8.21], [-7.41, 2.12, 8.21], [-7.12, 4.88, 8.21], [-5.33, 0.99, 10.0], [-9.18, 3.74, 10.01], [-6.98, 2.86, 11.34], [-7.54, 0.11, 11.34], [-6.03, 1.34, 11.74], [-8.48, 4.09, 11.74], [-5.19, 5.05, 12.55], [-9.33, 2.29, 12.55], [-6.91, 1.22, 13.66], [-7.6, 3.98, 13.66], [-6.07, 4.94, 14.47], [-8.44, 2.19, 14.47], [-5.11, 3.41, 14.86], [-9.4, 0.66, 14.86], [-7.72, 2.55, 16.2], [-6.8, 5.3, 16.2], [-9.4, 4.44, 17.55], [-5.11, 1.68, 17.55], [-8.44, 2.91, 17.93], [-6.07, 0.15, 17.93], [-7.6, 1.12, 18.75], [-6.91, 3.88, 18.75], [-9.32, 2.81, 19.86], [-5.18, 0.06, 19.86], [-8.48, 1.02, 20.69], [-6.03, 3.77, 20.67], [-7.53, 5.0, 21.06], [-6.97, 2.24, 21.06], [-5.32, 4.12, 22.4], [-9.17, 1.37, 22.43], [-7.1, 0.24, 24.14], [-7.4, 3.02, 24.15], [-5.9, 4.24, 24.19], [-8.57, 1.48, 24.23], [-5.0, 2.71, 25.01], [-9.44, 5.45, 24.93], [-2.0, 8.86, 56.59], [-2.46, 0.21, 54.86], [-0.17, 10.46, 52.85], [-0.64, 1.81, 50.84], [-2.48, 0.24, 49.1], [-0.17, 10.45, 46.01], [-2.01, 8.88, 44.27], [-2.48, 0.23, 42.25], [-0.18, 10.47, 40.24], [-0.64, 1.82, 38.5], [-2.47, 0.22, 35.41], [-0.17, 10.46, 33.67], [-2.02, 8.9, 31.64], [-2.48, 0.27, 29.69], [-0.23, 10.5, 27.98], [-4.76, 0.99, 56.59], [-5.23, 3.36, 54.86], [-2.93, 2.58, 52.85], [-3.4, 4.96, 50.84], [-5.25, 3.39, 49.1], [-2.93, 2.58, 46.01], [-4.78, 1.01, 44.27], [-5.24, 3.38, 42.25], [-2.94, 2.6, 40.24], [-3.41, 4.96, 38.5], [-5.24, 3.37, 35.41], [-2.94, 2.59, 33.67], [-4.8, 1.05, 31.69], [-5.24, 3.42, 29.58], [-2.93, 2.61, 27.87], [-0.62, 1.78, 56.59], [-1.08, 4.15, 54.86], [-8.46, -2.14, 52.85], [-8.93, 0.23, 50.84], [-1.1, 4.18, 49.1], [-8.46, -2.14, 46.01], [-0.63, 1.8, 44.27], [-1.1, 4.17, 42.25], [-8.47, -2.13, 40.24], [-8.93, 0.24, 38.5], [-1.09, 4.16, 35.41], [-8.46, -2.14, 33.67], [-0.65, 1.84, 31.68], [-1.09, 4.21, 29.61], [-8.43, -2.09, 27.9], [-7.53, 4.14, 56.59], [-7.99, -4.51, 54.86], [-5.7, 5.73, 52.85], [-6.17, -2.92, 50.84], [-8.01, -4.48, 49.1], [-5.7, 5.73, 46.01], [-7.54, 4.16, 44.27], [-8.01, -4.49, 42.25], [-5.7, 5.74, 40.24], [-6.17, -2.91, 38.5], [-8.0, -4.5, 35.41], [-5.7, 5.74, 33.67], [-7.55, 4.17, 31.63], [-8.0, -4.44, 29.68], [-5.78, 5.8, 27.92], [-3.38, 4.93, 56.59], [-3.84, 7.3, 54.86], [-1.55, 6.52, 52.85], [-2.02, 8.89, 50.84], [-3.87, 7.33, 49.1], [-1.55, 6.52, 46.01], [-3.4, 4.95, 44.27], [-3.86, 7.32, 42.25], [-1.56, 6.53, 40.24], [-2.02, 8.9, 38.5], [-3.85, 7.3, 35.41], [-1.55, 6.52, 33.67], [-3.41, 4.94, 31.63], [-3.84, 7.36, 29.65], [-1.61, 6.57, 27.87], [-8.91, 0.2, 56.59], [-9.37, 2.57, 54.86], [-7.08, 1.8, 52.85], [-7.55, 4.17, 50.84], [-9.4, 2.6, 49.1], [-7.08, 1.79, 46.01], [-8.93, 0.22, 44.27], [-9.39, 2.59, 42.25], [-7.09, 1.81, 40.24], [-7.55, 4.18, 38.5], [-9.38, 2.58, 35.41], [-7.08, 1.8, 33.67], [-8.94, 0.23, 31.66], [-9.39, 2.62, 29.61], [-7.13, 1.83, 27.84], [-6.14, -2.94, 56.59], [-6.61, -0.58, 54.86], [-4.31, -1.35, 52.85], [-4.78, 1.02, 50.84], [-6.63, -0.55, 49.1], [-4.32, -1.36, 46.01], [-6.16, -2.92, 44.27], [-6.62, -0.56, 42.25], [-4.32, -1.34, 40.24], [-4.79, 1.03, 38.5], [-6.62, -0.57, 35.41], [-4.32, -1.35, 33.67], [-6.17, -2.89, 31.65], [-6.62, -0.52, 29.63], [-4.29, -1.31, 27.96]], "largest_force_eV_per_A": 0.023}, "notes_on_the_results": {"warnings": ["Over the whole zone, and with spin–orbit coupling, HSE06 leaves Sb₂Te₃ next to no gap, so it has no band edges to line up."], "why_null": "Values of hse06_gap_eV, bare_ionisation_energy_eV, bare_electron_affinity_eV, valence_offset_eV, conduction_offset_eV and alignment that aren't known to be sound are left out."}, "run_times": ["structure search with the learned potential PET-MAD and D3 (273 atoms): 588 s on 16 vCPUs (AMD EPYC).", "r²SCAN+rVV10 potentials and edges of a bulk crystal in our DFT code, 2 runs (5 to 14 atoms): 5 to 9 s each on 16 vCPUs (AMD EPYC, Intel Xeon).", "HSE06 band edges of a bulk crystal in our DFT code, 2 runs (5 to 14 atoms): 10 s each on 16 vCPUs (AMD EPYC).", "r²SCAN+rVV10 relaxation of a slab in our DFT code, 3 runs (105 to 273 atoms): 74 to 1,605 s each on 16 vCPUs (Intel Xeon).", "r²SCAN+rVV10 single point of a slab in our DFT code, 3 runs (105 to 273 atoms): 72 to 639 s each on 16 vCPUs (Intel Xeon).", "HSE06 band edges of Ta₂O₅, at listed points and over the zone, in our DFT code (14 atoms): 20 s on 16 vCPUs (AMD EPYC).", "HSE06 band edges of Sb₂Te₃, at listed points and over the zone, in our DFT code (5 atoms): 10 s on 16 vCPUs (AMD EPYC).", "HSE06 band edges of Sb₂Te₃ over the zone, without and with spin–orbit coupling, each started from r²SCAN, in our DFT code (5 atoms): 398 s on 16 vCPUs (Intel Xeon)."]}